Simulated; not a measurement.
{"material": "One layer of ZrSe₂ on one polar layer of α-In₂Se₃-type In₂S₃, in both of its polarities", "series": ["One layer of a semiconductor on one of α-In₂Se₃-type In₂S₃: the semiconductor, and with it the polar layer's strain changes", "One layer of ZrSe₂ on one polar layer: the polar layer, and with it that layer's strain changes"], "method": "Plane-wave PAW DFT in VASP, with static nuclei and a dipole correction, for a free-standing stack. It's relaxed in r²SCAN+rVV10 at 380 eV and 12×12 k-points, and again in each of rev-vdW-DF2 and optB86b-vdW, on that method's own lattice. The cell has 1×1 of the semiconductor, on its own lattice, over 1×1 of the polar layer, which is strained to fit it. Their lattices are 0° apart. HSE06-D3(BJ) gives single points on the r²SCAN+rVV10 structures, at 350 eV and 9×9 k-points. Levels are generalised Kohn–Sham ones, on the mesh and the lines of symmetry, or for HSE06 on its mesh and at the main method's edges and valleys. Spin–orbit coupling is left out unless it's named, and starts with spin were tried in r²SCAN+rVV10. Each layer's type of structure is assumed, and it may never have been made in that form. In each polarity, every registry in which the layers share a threefold axis was roughly relaxed in rev-vdW-DF2, with the semiconductor as it is and turned by 60°, and all methods take the lowest. No lower symmetry was tried. Where the gap is small in rev-vdW-DF2, rev-vdW-DF2 with spin–orbit coupling and optB86b-vdW, the levels, the step and any moved electrons are from a single point with a smearing of 0.01 eV, in place of 0.05. Where a gap is closed, or so small that the smearing lets charge cross it, those k-points are too few. So unless a doubt says otherwise, the levels there, and any step and moved electrons, are from single points with 30×30 k-points and a smearing of 0.01 eV. Without spin–orbit coupling, so are the other polarity's step and levels, and the energy between the polarities, which then sets the binding energy of the one with the smaller gap. The structures keep the usual settings. The FFT grids are set by hand, so that compared runs share them, and VASP warns wherever one is under its accurate size.", "definitions": "The binding energy is against the layers alone on the same lattice, per area of one interface, and a spacing is between the facing planes of atoms. The potential's step is the electrostatic potential in the vacuum above less that below, and so is positive where the dipole points up. An electron's vacuum level is that much higher below than above. The polarisation is the dipole per area, which is ε₀ times the step. The moved electrons are those that cross the middle of a gap as the layers are put together. A layer's edge is its highest filled or lowest empty state that lies mostly on its atoms, and is null if under 70% of that state does, if it may be a nearly free state, if the filled and empty bands cross, or if none was among the calculated bands.", "known_errors": ["These junctions weren't checked against measurements. The polar layer's strain moves its band edges, and a real junction would have a moiré in its place.", "These methods' gaps, HSE06's included, are usually under a free layer's quasiparticle gap, so they can close the gap, and move charge across it, where a real junction wouldn't."], "doubts": ["Some of these results are doubtful; see the notes after them."], "layers_from_the_bottom": [{"layer": "α-In₂Se₃-type In₂S₃", "structure": "of α-In₂Se₃'s type", "r²SCAN+rVV10": {"own_lattice_constant_A": 3.868, "strain_percent": -1.97, "size_of_its_own_step_V": 1.671}}, {"layer": "ZrSe₂", "structure": "octahedral (T)", "r²SCAN+rVV10": {"own_lattice_constant_A": 3.791, "strain_percent": 0.0, "size_of_its_own_step_V": 0.0}}], "polarities": {"its dipole towards the semiconductor, which lies on its fourfold side": {"binding_energy_meV_per_A2": {"r²SCAN+rVV10": 16.56}, "spacing_A": {"r²SCAN+rVV10": 3.05, "rev-vdW-DF2": 2.96, "optB86b-vdW": 2.97}, "potential's_step_V": {"r²SCAN+rVV10": 1.649, "rev-vdW-DF2": 1.454, "optB86b-vdW": 1.462, "HSE06-D3(BJ)": 1.721}, "electrons_moved_up_to_the_semiconductor_1e12_per_cm2": {"r²SCAN+rVV10": [0.05]}, "gap_eV": {"r²SCAN+rVV10": 0.466, "HSE06": 0.9}, "valence_and_conduction_edges_against_the_vacuum_above_eV": {"r²SCAN+rVV10": [-5.646, -5.18], "HSE06": [-5.913, -5.013]}, "their_places": {"r²SCAN+rVV10": ["0.17 of the way from Γ to M, with 100% and 0% on the layers from the bottom", "M, with 1% and 99% on the layers from the bottom"], "rev-vdW-DF2 with spin–orbit coupling": ["Γ, with 100% and 0% on the layers from the bottom", "M, with 1% and 99% on the layers from the bottom"], "HSE06": ["0.12 of the way from Γ to M, with 100% and 0% on the layers from the bottom", "M, with 1% and 99% on the layers from the bottom"]}, "alignment": {"r²SCAN+rVV10": "staggered, with the valence edge on the polar layer and the conduction edge on the semiconductor", "rev-vdW-DF2": "staggered, with the valence edge on the polar layer and the conduction edge on the semiconductor", "rev-vdW-DF2 with spin–orbit coupling": "staggered, with the valence edge on the polar layer and the conduction edge on the semiconductor", "optB86b-vdW": "staggered, with the valence edge on the polar layer and the conduction edge on the semiconductor", "HSE06": "staggered, with the valence edge on the polar layer and the conduction edge on the semiconductor"}, "semiconductor's_valence_and_conduction_edges_over_the_polar_layer's_eV": {"r²SCAN+rVV10": [-0.363, null], "rev-vdW-DF2": [-0.211, null], "rev-vdW-DF2 with spin–orbit coupling": [-0.08, null], "optB86b-vdW": [-0.209, null], "HSE06": [-0.288, null]}, "semiconductor's_edges_against_the_vacuum_below_the_polar_layer_eV": {"r²SCAN+rVV10": [-7.659, -6.83], "rev-vdW-DF2": [-7.217, -6.815], "rev-vdW-DF2 with spin–orbit coupling": [-7.056, -6.811], "optB86b-vdW": [-7.179, -6.784], "HSE06": [-7.922, -6.734]}}, "its dipole away from the semiconductor, which lies on its sixfold side": {"binding_energy_meV_per_A2": {"r²SCAN+rVV10": 17.16}, "spacing_A": {"r²SCAN+rVV10": 3.03, "rev-vdW-DF2": 2.92, "optB86b-vdW": 2.93}, "potential's_step_V": {"r²SCAN+rVV10": -1.611, "rev-vdW-DF2": -1.359, "optB86b-vdW": -1.375, "HSE06-D3(BJ)": -1.684}, "electrons_moved_up_to_the_semiconductor_1e12_per_cm2": {"r²SCAN+rVV10": [-1.85]}, "note_on_the_edges": "In rev-vdW-DF2 with spin–orbit coupling the filled and empty bands cross or nearly touch, so there is little or no gap.", "gap_eV": {"r²SCAN+rVV10": 0.471, "HSE06": 0.766}, "valence_and_conduction_edges_against_the_vacuum_above_eV": {"r²SCAN+rVV10": [-6.007, -5.537], "HSE06": [-6.2, -5.434]}, "their_places": {"r²SCAN+rVV10": ["Γ, with 0% and 100% on the layers from the bottom", "Γ, with 96% and 4% on the layers from the bottom"], "HSE06": ["Γ, with 0% and 100% on the layers from the bottom", "Γ, with 98% and 2% on the layers from the bottom"]}, "alignment": {"r²SCAN+rVV10": "staggered, with the valence edge on the semiconductor and the conduction edge on the polar layer", "rev-vdW-DF2": "broken, or nearly so, with the valence edge on the semiconductor and the conduction edge on the polar layer", "rev-vdW-DF2 with spin–orbit coupling": "gapless or nearly so, with filled and empty bands that cross or touch", "optB86b-vdW": "broken, or nearly so, with the valence edge on the semiconductor and the conduction edge on the polar layer", "HSE06": "staggered, with the valence edge on the semiconductor and the conduction edge on the polar layer"}, "semiconductor's_valence_and_conduction_edges_over_the_polar_layer's_eV": {"r²SCAN+rVV10": [1.272, 0.343], "rev-vdW-DF2": [1.192, 0.303], "rev-vdW-DF2 with spin–orbit coupling": [null, null], "optB86b-vdW": [1.209, 0.287], "HSE06": [1.429, 0.406]}, "semiconductor's_edges_against_the_vacuum_below_the_polar_layer_eV": {"r²SCAN+rVV10": [-4.396, -3.582], "rev-vdW-DF2": [-4.401, -4.015], "rev-vdW-DF2 with spin–orbit coupling": [null, null], "optB86b-vdW": [-4.339, -3.96], "HSE06": [-4.516, -3.343]}}}, "changes_as_the_dipole_turns_towards_the_semiconductor": {"energy_meV_per_A2": {"r²SCAN+rVV10": 0.6, "rev-vdW-DF2": 0.9, "optB86b-vdW": 0.79, "HSE06-D3(BJ)": 0.9}, "methods_agree_on_the_lower_polarity": "yes", "potential's_step_V": {"r²SCAN+rVV10": 3.261, "rev-vdW-DF2": 2.813, "optB86b-vdW": 2.837, "HSE06-D3(BJ)": 3.405}, "mean_electrostatic_potential_at_the_semiconductor's_atoms_over_the_polar_layer's_V": {"r²SCAN+rVV10": 1.601, "rev-vdW-DF2": 1.359, "rev-vdW-DF2 with spin–orbit coupling": 1.318, "optB86b-vdW": 1.372, "HSE06": 1.683}, "semiconductor's_valence_edge_over_the_polar_layer's_eV": {"r²SCAN+rVV10": -1.635, "rev-vdW-DF2": -1.403, "optB86b-vdW": -1.418, "HSE06": -1.717, "methods_agree_on_the_sign": "yes"}}, "r²SCAN+rVV10_structure_with_the_dipole_towards_the_semiconductor": {"cell_A": [[3.2835, -1.8957, 0.0], [3.2835, 1.8957, 0.0], [0.0, 0.0, 27.0]], "fractional_positions": {"S": "0.3333 0.3333 0.2663; 0.6667 0.6667 0.3734; 0.3333 0.3333 0.5057", "In": "0.0000 0.0000 0.3122; 0.6667 0.6667 0.4616", "Se": "0.0000 0.0000 0.6187; 0.3333 0.3333 0.7349", "Zr": "0.6667 0.6667 0.6768"}}, "notes_on_the_results": {"doubts": ["In rev-vdW-DF2, rev-vdW-DF2 with spin–orbit coupling and optB86b-vdW the gap with the dipole away from the semiconductor is under 0.15 eV, or closed (bands that overlap can show as a negative gap, or as a small positive one). So small a gap is rough, since the k-mesh and the smearing can move it by a few hundredths of an eV or more."]}, "run_times": ["r²SCAN+rVV10 relaxation in VASP, 7 runs (3 to 8 atoms): 80 to 396 s each on 8 vCPUs (AMD EPYC).", "rev-vdW-DF2 relaxation in VASP, 17 runs (3 to 8 atoms): 55 to 383 s each on 8 vCPUs (AMD EPYC, Intel Xeon).", "r²SCAN+rVV10 single point and bands in VASP, 2 runs (8 atoms): 105 to 154 s each on 16 vCPUs (AMD EPYC).", "r²SCAN+rVV10 single points in VASP (3 atoms): 270 s on 8 vCPUs (Intel Xeon).", "rev-vdW-DF2 single point and bands in VASP, 4 runs (8 atoms): 115 to 216 s each on 8 vCPUs (AMD EPYC, Intel Xeon).", "rev-vdW-DF2 single point and bands with spin–orbit coupling in VASP, 4 runs (8 atoms): 368 to 548 s each on 16 vCPUs (AMD EPYC, Intel Xeon).", "rev-vdW-DF2 single point and bands with spin–orbit coupling in VASP (8 atoms): 941 s on 32 vCPUs (Intel Xeon).", "rev-vdW-DF2 single points in VASP (3 atoms): 66 s on 8 vCPUs (AMD EPYC).", "optB86b-vdW relaxation in VASP, 5 runs (3 to 8 atoms): 88 to 211 s each on 8 vCPUs (AMD EPYC, Intel Xeon).", "optB86b-vdW single point and bands in VASP, 4 runs (8 atoms): 105 to 205 s each on 8 vCPUs (AMD EPYC, Intel Xeon).", "optB86b-vdW single points in VASP (3 atoms): 86 s on 8 vCPUs (AMD EPYC).", "r²SCAN+rVV10 single points with spin in VASP, 2 runs (8 atoms): 225 to 492 s each on 8 vCPUs (AMD EPYC).", "r²SCAN+rVV10 single points of the layers, together and alone, in VASP, 2 runs (8 atoms): 268 to 387 s each on 8 vCPUs (AMD EPYC).", "HSE06-D3(BJ) single point in VASP, 2 runs (8 atoms): 1,271 to 1,396 s each on 32 vCPUs (AMD EPYC, Intel Xeon)."]}